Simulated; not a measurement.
{"property": "nucleation of a metal on a surface: a small cluster, flat against heaped", "metal": "Ti", "atoms": 5, "substrate": "Ir(111)", "series": ["Ti clusters on Ir(111), by the number of atoms", "Clusters of 5 atoms on Ir(111), by the metal", "Clusters of 5 Ti atoms, by the substrate"], "slab": "The slab was cut from the bulk crystal, and its lowest 32 atoms are held. Its cell has 64 atoms.", "method": "Plane-wave PAW DFT, with a dipole correction, a 3×3 k-mesh and 0.15 eV of Gaussian smearing, from which the energies are extrapolated to none. r²SCAN+rVV10 (cutoff 570 eV) chose the structures. RPBE (420 eV) and PBEsol (420 eV) relaxed those again wherever they give a value, with no wider search. Each of these has its own lattice constant. In the DFT code each final energy had a search for lower electronic states with collinear spins, which doesn't try every magnetic order. There is no spin–orbit, zero-point or thermal term, and no vibrations were calculated. The free atom is in each method's lowest state, which needn't be the real atom's.", "search": "The learned potentials PET-MAD-S v1.6.0 and PET-OMat-S v1.0.0 (with D3) relaxed 200 random, grown and altered starts, and any that split or came within 4.3 Å of its periodic image was dropped. r²SCAN+rVV10 at 450 eV on a 2×2 k-mesh shifted off Γ began to relax 15 of their low structures, and went on with 5, of which 3 had the full settings. A potential also chose some of the relaxations' steps, but every structure here ends on DFT's own forces (at most 0.06 eV/Å, or 0.08 in the other relaxed methods).", "definitions": "A cluster is heaped if an atom sits on top of others, or stands over 1.2 Å above one and clearly further from the slab, so an upright one counts. Any other is called flat, and can be tilted, puckered or even three-dimensional. Either may be a saddle. One under which a bond of the slab has parted counts apart, as reacted. Reactions, alloying and defects weren't searched for. But for their difference, the energies are of the lower of flat and heaped, and a positive binding is a gain.", "known_errors": "This method missed our own marks against measurements. In r²SCAN+rVV10, dimers' binding on metals had a median error of 47% (0.09 eV; always guessing the measured median gives 34%), too strong in 6 of 14, with the right sign in 10 of 11 changes over 0.1 eV. Lone atoms' binding, nearly all on metals, had a median error of 26% (0.53 eV; always guessing the measured median gives 15%), too strong in 21 of 26, with the right sign in 48 of 62 changes over 0.1 eV. Whether the flat cluster of six is the lower gave the observed wetting in 50 of 59 pairs, and wrongly said 'wets' in 9 and 'does not wet' in 0, while guessing that metals alone are wetted gets 50. No nitride, silica or passivated face was among these. A search of twice the effort from another seed, on 25 random pairs of this sort, ended over 0.1 eV lower for 8 of 129 structures and as much higher for 1 (by at most 1.2 eV, or 11% of that one's binding against free atoms). It found 6 forms that the first hadn't, and missed 3. With a denser mesh (and a metal one layer thicker) or a wider sheet, the binding per atom of 12 clusters of four against free atoms moved by at most 0.09 eV (2%). Heaped less flat moved by at most 0.11 eV (10% of its mean size), but for one case whose new search missed the lowest heap, by 2.0 eV.", "energies_eV": {"heaped less flat, for the whole cluster (positive if flat is lower)": {"r²SCAN+rVV10": 2.56, "RPBE": 2.17, "PBEsol": 2.44}, "binding per atom, against lone adatoms": {"r²SCAN+rVV10": -0.49, "RPBE": -0.48, "PBEsol": -0.51}, "binding of the last atom, against a lone adatom": {"r²SCAN+rVV10": -0.79, "RPBE": -0.85, "PBEsol": -0.93}, "energy per atom over the bulk metal": {"r²SCAN+rVV10": -1.07, "RPBE": -0.8, "PBEsol": -0.85}, "binding per atom, against free atoms": {"r²SCAN+rVV10": 5.94, "RPBE": 5.62, "PBEsol": 6.68}, "binding against two clusters, of 3 and 2 atoms": {"r²SCAN+rVV10": -1.02, "RPBE": -1.12, "PBEsol": -1.18}}, "agreement_on_the_sign": {"heaped less flat, for the whole cluster (positive if flat is lower)": "all 3 methods agree", "binding per atom, against lone adatoms": "all 3 methods agree"}, "structures_in_r²SCAN+rVV10": {"surface_cell_ang": [[10.84, 0.0], [5.42, 9.39]], "flat": {"shape": "planar", "raised_atoms": 0, "distances_between_neighbours_ang": [3.05, 3.12, 3.21, 3.24], "each_atom's_nearest_in_the_slab_ang": ["Ir 2.33, Ir 2.38, Ir 2.49", "Ir 2.39, Ir 2.41, Ir 2.68", "Ir 2.32, Ir 2.36, Ir 2.46", "Ir 2.31, Ir 2.44, Ir 2.50", "Ir 2.35, Ir 2.39, Ir 2.41"], "heights_over_the_clean_slab's_highest_atom_but_H_ang": [1.84, 2.05, 1.88, 1.9, 1.93], "largest_move_of_a_slab_atom_but_H_ang": 0.28, "bader_charge_e": 5.55, "atoms'_Hirshfeld_moments_muB": [0.4, 1.0, 0.2, 0.4, 0.2], "moment_of_the_cell_muB": 2.4, "work_function_eV": 3.02, "binding_within_the_cluster_lifted_off_and_frozen_eV": 4.85, "binding_of_that_frozen_cluster_to_the_slab_eV": 24.87, "distance_to_its_periodic_image_ang": 5.1, "atoms_from_its_middle_ang": ["Ti 2.31 -2.59 -0.08", "Ti -0.21 -0.77 0.13", "Ti 2.28 2.05 -0.04", "Ti -0.93 2.19 -0.02", "Ti -3.45 -0.89 0.01"], "nearest_slab_atoms_ang": ["Ir -2.04 2.96 -1.89", "Ir 2.11 0.51 -1.77", "Ir 3.54 -1.74 -1.86", "Ir -3.35 0.63 -1.78", "Ir 3.51 2.96 -1.84", "Ir 2.09 -4.16 -1.84", "Ir -4.68 -1.80 -1.83", "Ir 0.72 -1.80 -1.82", "Ir -0.64 0.58 -1.83", "Ir -1.94 -1.80 -1.64", "Ir 0.73 2.98 -1.71"]}, "heaped": {"shape": "three-dimensional", "raised_atoms": 1, "distances_between_neighbours_ang": [2.65, 2.65, 2.97, 2.97, 3.09, 3.09, 3.1, 3.14], "each_atom's_nearest_in_the_slab_ang": ["Ir 4.07", "Ir 2.41, Ir 2.45, Ir 2.53", "Ir 2.41, Ir 2.45, Ir 2.53", "Ir 2.36, Ir 2.36, Ir 2.59", "Ir 2.44, Ir 2.46, Ir 2.46"], "heights_over_the_clean_slab's_highest_atom_but_H_ang": [4.09, 1.97, 1.97, 1.93, 1.97], "largest_move_of_a_slab_atom_but_H_ang": 0.17, "bader_charge_e": 4.13, "atoms'_Hirshfeld_moments_muB": [2.4, 0.5, 0.5, 0.0, 0.4], "moment_of_the_cell_muB": 3.9, "work_function_eV": 3.18, "binding_within_the_cluster_lifted_off_and_frozen_eV": 7.96, "binding_of_that_frozen_cluster_to_the_slab_eV": 19.19, "distance_to_its_periodic_image_ang": 6.9, "atoms_from_its_middle_ang": ["Ti 0.00 -0.24 1.70", "Ti 1.57 0.02 -0.42", "Ti -1.57 0.02 -0.42", "Ti 0.00 2.68 -0.45", "Ti 0.00 -2.50 -0.41"], "nearest_slab_atoms_ang": ["Ir -1.42 3.17 -2.27", "Ir 1.42 3.17 -2.27", "Ir -2.79 0.80 -2.35", "Ir 2.79 0.79 -2.35", "Ir 0.00 -4.00 -2.32", "Ir 1.40 -1.62 -2.23", "Ir -1.40 -1.62 -2.23", "Ir 0.00 0.81 -2.24", "Ir 0.00 5.48 -2.37"]}}, "lone_adatom": {"binding_against_the_free_atom_eV": {"r²SCAN+rVV10": 6.43, "RPBE": 6.09, "PBEsol": 7.18}, "in_r²SCAN+rVV10": {"each_atom's_nearest_in_the_slab_ang": ["Ir 2.37, Ir 2.37, Ir 2.37"], "heights_over_the_clean_slab's_highest_atom_but_H_ang": [1.79], "largest_move_of_a_slab_atom_but_H_ang": 0.12, "bader_charge_e": 1.34, "atoms'_Hirshfeld_moments_muB": [0.0], "moment_of_the_cell_muB": 0.0, "work_function_eV": 4.39}}, "free_atom's_unpaired_electrons": {"r²SCAN+rVV10": 4.0, "RPBE": 3.7, "PBEsol": 4.0}, "bulk_metal_cohesive_energy_eV": {"r²SCAN+rVV10": 4.88, "RPBE": 4.81, "PBEsol": 5.82}, "clean_slab_in_r²SCAN+rVV10": {"work_function_eV": 5.57}, "other_runs": "Those of the lone adatom, the clean slab and the other references are in this pair's record of two atoms, and each smaller cluster's in its own.", "run_times": ["search for a cluster's structures on the learned potential PET-MAD-S v1.6.0 (69 atoms): 573 s on 8 vCPUs (Intel Xeon).", "search for a cluster's structures on the learned potential PET-OMat-S v1.0.0 (69 atoms): 383 s on 8 vCPUs (AMD EPYC).", "r²SCAN+rVV10 points of a first look at a cluster (first steps chosen on PET-MAD-S v1.6.0, corrected to them), in the DFT code, 8 runs (69 atoms): 485 to 1,891 s each on 8 vCPUs (AMD EPYC, AMD EPYC 9755, Intel Xeon).", "r²SCAN+rVV10 points of a first look at a cluster (first steps chosen on PET-OMat-S v1.0.0, corrected to them), in the DFT code, 7 runs (69 atoms): 416 to 1,239 s each on 8 vCPUs (AMD EPYC, AMD EPYC 9755, Intel Xeon).", "r²SCAN+rVV10 points that relax a cluster (first steps chosen on PET-MAD-S v1.6.0, corrected to them), in the DFT code, 2 runs (69 atoms): 371 to 836 s each on 8 vCPUs (AMD EPYC, Intel Xeon).", "r²SCAN+rVV10 points that relax a cluster (first steps chosen on PET-OMat-S v1.0.0, corrected to them), in the DFT code (69 atoms): 911 s on 8 vCPUs (AMD EPYC).", "r²SCAN+rVV10 points that relax a cluster, with the search for lower states (first steps chosen on PET-MAD-S v1.6.0, corrected to them), in the DFT code, 2 runs (69 atoms): 3,014 to 5,126 s each on 16 vCPUs (Intel Xeon, Intel Xeon Platinum 8175M).", "r²SCAN+rVV10 points that relax a cluster, with the search for lower states (first steps chosen on PET-OMat-S v1.0.0, corrected to them), in the DFT code (69 atoms): 2,501 s on 16 vCPUs (Intel Xeon).", "RPBE points that relax a cluster, with the search for lower states (first steps chosen on PET-MAD-S v1.6.0, corrected to them), in the DFT code, 2 runs (69 atoms): 817 to 857 s each on 16 vCPUs (Intel Xeon).", "PBEsol points that relax a cluster, with the search for lower states (first steps chosen on PET-MAD-S v1.6.0, corrected to them), in the DFT code, 2 runs (69 atoms): 562 to 1,037 s each on 16 vCPUs (AMD EPYC, AMD EPYC 9755).", "r²SCAN+rVV10 single points of a cluster lifted off its slab, with the search for lower states, in the DFT code, 2 runs (5 atoms): 1,280 to 1,431 s each on 8 vCPUs (AMD EPYC, AMD EPYC 9755)."]}